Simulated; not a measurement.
{"title": "Ordered monolayers of R–SO₃H (R = phenyl) on bare Ru(0001)", "method": "Plane-wave PAW DFT in VASP 6.6.1, at 0 K with no vibrations. rev-vdW-DF2 relaxed the structures, and r²SCAN+rVV10, optB88-vdW and BEEF-vdW are single points on those. The three vdW-DFs use VASP's recommended PAW datasets at 500 eV, and r²SCAN+rVV10 harder ones at 600 eV. The single points have real-space projectors, a dipole correction and on a metal a finer mesh of k-points than the relaxations. Smearing is Gaussian, of 0.15 eV on a metal and otherwise 0.03, and energies are extrapolated to none. At each density, rigid molecules with extended chains were packed from random starts, the learned potential PET-MAD-S with D3 relaxed and varied the best of those, and DFT relaxed the lowest few. The free molecule is the lowest of up to four conformers, with its chain extended. Further searches started with a ring lying flat on the face, and at each density also with an upright molecule beside it. That one had to stay bound to the face.", "known_errors": "This kind of calculation missed our marks against measured monolayers, each of which was compared at its measured density, or else at the one with the lowest energy per molecule. For 33 layers the change of work function was off by 0.5 to 0.6 eV (69 to 87%, by the functional), mostly too negative, which is about as poor as guessing one value. Only 8 of those were measured from a clean face, and there rev-vdW-DF2 was off by 0.4 eV (56%). The tilts of 22 were off by 23° (109%), mostly too large. The thicknesses of 13 were off by 18%, and the densities of 18 by 19%, both mostly too small. The energies are unchecked. A second, harder search of 55 random layers found a packing over 0.1 eV lower for 3 of them, by up to 0.3 eV (16%). It moved their changes of work function, which depend strongly on the packing, by about 0.14 eV (12%) on average, and by up to 1.6 eV. Finer k-points moved 16 layers' energies by at most 0.02 eV (0.3% on average). The layer is a perfect crystal with at most three molecules in its cell, on a flat face. So small a cell can space the heads unevenly, which overstates a layer's crowding. A real layer has disordered chains, domains and pinholes, and may rebuild the face, as thiolates do on Cu, Ag and Au by binding adatoms. The search started from the stated form of the head, with acidic protons free to move, so another form may be lower. No barrier to forming the layer, or to its falling apart, was calculated. The energies leave out the entropy that a gas loses on binding, and any solvent, so they don't by themselves say which density forms. ", "face": {"name": "bare Ru(0001)", "made": "The slab was cut from the bulk crystal, with 4 atomic layers. The lowest 2 are held at the bulk's places. It keeps the lattice constants of r²SCAN+rVV10, and was relaxed again in each layer's own cell."}, "molecule": {"formula": "C₆H₆O₃S", "smiles": "OS(=O)(=O)c1ccccc1", "R": "phenyl"}, "equation": "R–SO₃H → RSO₃* + ½ H₂", "notation": "* marks what is on the face, and a negative energy is downhill from the clean face and the gas. A tilt is from the face's normal, and the thickness runs from the clean face's highest atom to each molecule's highest, both other than H, and is averaged over the cell's molecules. The change of work function is that of the vacuum level over the face, against that under the slab.", "layers": [{"molecules_per_nm²": 4.54, "area_per_molecule_Å²": 22.0, "molecules_in_the_cell": 2, "k_points": "5×9", "energy_of_the_equation_per_molecule_eV": {"rev-vdW-DF2": -2.14, "r²SCAN+rVV10": -2.51, "optB88-vdW": -2.34, "BEEF-vdW": -1.53}, "energy_per_area_in_rev-vdW-DF2_eV_per_nm²": -9.7, "change_of_work_function_eV": {"rev-vdW-DF2": -3.04, "r²SCAN+rVV10": -3.06, "optB88-vdW": -2.99, "BEEF-vdW": -2.83}, "work_function_of_the_clean_slab_eV": {"rev-vdW-DF2": 5.33, "r²SCAN+rVV10": 5.16, "optB88-vdW": 5.32, "BEEF-vdW": 5.23}, "tilt_of_each_tail_degrees": [2, 2], "thickness_Å": 7.1, "each_molecule's_bonds_to_the_face_Å": ["O–Ru 2.20, O–Ru 2.21, O–Ru 2.21", "O–Ru 2.19, O–Ru 2.20, O–Ru 2.21"], "packings_relaxed_with_the_potential": 80, "DFT's_other_packings_above_it_eV_per_molecule": [0.01, 0.16]}, {"molecules_per_nm²": 3.97, "area_per_molecule_Å²": 25.2, "molecules_in_the_cell": 2, "k_points": "5×8", "energy_of_the_equation_per_molecule_eV": {"rev-vdW-DF2": -2.11, "r²SCAN+rVV10": -2.45, "optB88-vdW": -2.31, "BEEF-vdW": -1.69}, "energy_per_area_in_rev-vdW-DF2_eV_per_nm²": -8.4, "change_of_work_function_eV": {"rev-vdW-DF2": -2.9, "r²SCAN+rVV10": -2.92, "optB88-vdW": -2.85, "BEEF-vdW": -2.68}, "work_function_of_the_clean_slab_eV": {"rev-vdW-DF2": 5.34, "r²SCAN+rVV10": 5.17, "optB88-vdW": 5.32, "BEEF-vdW": 5.24}, "tilt_of_each_tail_degrees": [1, 1], "thickness_Å": 7.2, "each_molecule's_bonds_to_the_face_Å": ["O–Ru 2.21, O–Ru 2.22, O–Ru 2.22", "O–Ru 2.21, O–Ru 2.22, O–Ru 2.22"], "packings_relaxed_with_the_potential": 80, "DFT's_other_packings_above_it_eV_per_molecule": [0.02, 0.04]}, {"molecules_per_nm²": 3.17, "area_per_molecule_Å²": 31.5, "molecules_in_the_cell": 2, "k_points": "4×8", "energy_of_the_equation_per_molecule_eV": {"rev-vdW-DF2": -2.69, "r²SCAN+rVV10": -3.07, "optB88-vdW": -2.65, "BEEF-vdW": -1.63}, "energy_per_area_in_rev-vdW-DF2_eV_per_nm²": -8.5, "change_of_work_function_eV": {"rev-vdW-DF2": -1.55, "r²SCAN+rVV10": -1.51, "optB88-vdW": -1.49, "BEEF-vdW": -1.32}, "work_function_of_the_clean_slab_eV": {"rev-vdW-DF2": 5.36, "r²SCAN+rVV10": 5.18, "optB88-vdW": 5.33, "BEEF-vdW": 5.24}, "tilt_of_each_tail_degrees": [90, 8], "thickness_Å": 5.6, "each_molecule's_bonds_to_the_face_Å": ["C–Ru 2.12, O–Ru 2.13, C–Ru 2.16, O–Ru 2.16, C–Ru 2.18, C–Ru 2.32, C–Ru 2.47, C–Ru 2.52, C–Ru 2.56, C–Ru 2.65, C–Ru 2.70", "O–Ru 2.15, O–Ru 2.18, O–Ru 2.28"], "packings_relaxed_with_the_potential": 61, "doubts": ["Some of these results are doubtful; see the notes after them."], "notes_on_the_results": {"doubts": ["A ring has leant over, and binds the metal through its own carbons, so its values are unlike an upright layer's, which in BEEF-vdW is often the lower."]}}], "between_the_densities": {"molecules_per_nm²_with_the_lowest_energy_per_molecule": {"rev-vdW-DF2": 3.17, "r²SCAN+rVV10": 3.17, "optB88-vdW": 3.17, "BEEF-vdW": 3.97}, "one_density_is_within_0.05_eV_of_the_lowest_in_every_method": false, "energy_of_each_added_molecule_eV": {"from 3.17 to 3.97 per nm²": {"rev-vdW-DF2": 0.2, "r²SCAN+rVV10": 0.1, "optB88-vdW": -1.0, "BEEF-vdW": -1.9}, "from 3.97 to 4.54 per nm²": {"rev-vdW-DF2": -2.3, "r²SCAN+rVV10": -3.0, "optB88-vdW": -2.6, "BEEF-vdW": -0.4}}, "note": "An added molecule's energy is a small difference between two layers, which magnifies their errors several times."}, "structure_of_one_layer": {"molecules_per_nm²": 4.54, "cell_Å": [[-9.44, 2.336, 0.0], [0.0, -4.671, 0.0], [0.0, 0.0, 30.0]], "atoms_Å": ["Ru -6.74 -0.78 1.00 held", "Ru -5.39 -1.56 3.13 held", "Ru -6.75 -0.78 5.27", "Ru -5.41 -1.57 7.33", "Ru -8.09 1.56 1.00 held", "Ru -6.74 0.78 3.13 held", "Ru -8.09 1.56 5.27", "Ru -6.76 0.78 7.33", "Ru -4.05 -0.78 1.00 held", "Ru -2.70 -1.56 3.13 held", "Ru -4.04 -0.78 5.29", "Ru -2.69 -1.56 7.34", "Ru -5.39 -3.11 1.00 held", "Ru -4.05 0.78 3.13 held", "Ru -5.39 -3.12 5.28", "Ru -4.04 0.77 7.34", "Ru -1.35 -0.78 1.00 held", "Ru 0.00 -1.56 3.13 held", "Ru -1.35 -0.78 5.28", "Ru 0.02 -1.55 7.33", "Ru -2.70 -3.11 1.00 held", "Ru -1.35 -3.89 3.13 held", "Ru -2.70 -3.12 5.29", "Ru -1.33 -3.90 7.33", "Ru 0.00 -3.11 1.00 held", "Ru -8.09 -1.56 3.13 held", "Ru 0.01 -3.12 5.27", "Ru -8.09 -1.57 7.30", "O -2.53 3.03 9.53", "S -1.29 2.33 9.93", "O -1.27 0.90 9.53", "O -0.05 3.04 9.52", "C -1.27 2.33 11.69", "C -2.04 3.26 12.39", "C -2.00 3.26 13.78", "C -1.18 2.35 14.46", "C -0.41 1.43 13.75", "C -0.45 1.41 12.35", "H -2.66 3.97 11.84", "H -2.60 3.98 14.34", "H -1.16 2.35 15.56", "H 0.20 0.70 14.28", "H 0.13 0.68 11.78", "O -5.47 -1.43 9.53", "S -5.45 0.00 9.93", "O -4.20 0.70 9.53", "O -6.69 0.71 9.52", "C -5.47 -0.00 11.69", "C -4.70 0.93 12.39", "C -4.75 0.92 13.79", "C -5.56 0.01 14.46", "C -6.33 -0.91 13.74", "C -6.29 -0.92 12.35", "H -4.08 1.64 11.84", "H -4.14 1.65 14.34", "H -5.59 0.01 15.55", "H -6.95 -1.64 14.27", "H -6.86 -1.65 11.77"]}, "run_times": ["rev-vdW-DF2 relaxation of a molecule in VASP, with the learned potential PET-MAD-S choosing the steps (16 atoms): 421 s on 32 vCPUs (Intel Xeon).", "single points of a molecule in VASP, in rev-vdW-DF2, optB88-vdW, BEEF-vdW (16 atoms): 269 s on 32 vCPUs (AMD EPYC).", "single points of a molecule in VASP, in r²SCAN+rVV10 (16 atoms): 225 s on 32 vCPUs (AMD EPYC).", "rev-vdW-DF2 relaxation of a molecule in VASP, with the learned potential PET-MAD-S choosing the steps (2 atoms): 160 s on 8 vCPUs (AMD EPYC).", "single points of a molecule in VASP, in rev-vdW-DF2, optB88-vdW, BEEF-vdW (2 atoms): 206 s on 8 vCPUs (AMD EPYC).", "single points of a molecule in VASP, in r²SCAN+rVV10 (2 atoms): 183 s on 8 vCPUs (AMD EPYC).", "search over packings with the learned potential PET-MAD-S and D3, 5 runs (58 to 70 atoms): 183 to 406 s each on 32 vCPUs (AMD EPYC, Intel Xeon).", "rev-vdW-DF2 relaxation in VASP, with the learned potential PET-MAD-S choosing the steps, 7 runs (58 to 70 atoms): 1,195 to 4,454 s each on 32 vCPUs (AMD EPYC, Intel Xeon).", "rev-vdW-DF2 relaxation in VASP, with the learned potential PET-MAD-S choosing the steps, 12 runs (20 to 40 atoms): 1,104 to 5,004 s each on 16 vCPUs (AMD EPYC, Intel Xeon).", "single points in VASP, in rev-vdW-DF2, optB88-vdW, BEEF-vdW, 6 runs (58 to 70 atoms): 3,198 to 5,710 s each on 32 vCPUs (AMD EPYC, Intel Xeon).", "single points in VASP, in rev-vdW-DF2, optB88-vdW, BEEF-vdW, 6 runs (28 to 40 atoms): 2,491 to 6,681 s each on 16 vCPUs (AMD EPYC, Intel Xeon).", "single points in VASP, in r²SCAN+rVV10, 6 runs (28 to 70 atoms): 3,014 to 9,747 s each on 32 vCPUs (AMD EPYC, Intel Xeon).", "single points in VASP, in rev-vdW-DF2, with spin, 3 runs (58 to 70 atoms): 830 to 1,499 s each on 32 vCPUs (AMD EPYC).", "search over packings with the learned potential PET-MAD-S and D3, 2 runs (35 atoms): 165 to 182 s each on 16 vCPUs (Intel Xeon)."]}